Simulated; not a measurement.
{"reaction": "TiF2I2 + HF → TiF3I + HI", "what": "Protolysis in the gas: the F of HF takes the place of I on Ti, and that leaves with its H.", "about": "One reaction of two uncharged molecules in the gas. The first is a precursor for atomic layer or chemical vapour deposition, a fragment of one or the product of its earlier exchanges, and the other a co-reactant, etchant, by-product or radical that it may meet. Such reactions run where doses overlap, and are only analogues of those on a surface. The reaction was listed by rule, so the same pair may react faster in another way, and its molecules may never have been made. Each is taken as a monomer, though some, such as BH3 and many of Al's, dimerise. Formulas show which atoms are joined, and no multiple bonds.", "method": {"program": "PySCF 2.15.1, in Gaussian basis sets with density fitting. Elements beyond Kr have scalar-relativistic core potentials, and lighter ones no relativity.", "search": "The learned potential OrbMol-v2 searched each molecule's shapes, conformers and spins. It sought the path from random guesses with the bonds half made, and by drawing the free molecules together, and followed each saddle down on both sides. Isomers of one complex are taken to interconvert freely.", "structures": "The lowest few forms of each molecule and the lowest path's saddles were relaxed in ωB97X-D3(BJ), in def2-TZVP with def2-SVP on C and H. So were that path's intermediates, and the reactants' complex and the deepest one where the potential binds them by over 34 kJ/mol, in one whole spin. That functional also gave the harmonic vibrations (by finite differences), the dipoles, the Mayer bond orders and the Hirshfeld charges, whose free atoms are spherical, spin-restricted Hartree–Fock ones.", "energies": "Single points on those structures in def2-TZVPD, with no counterpoise correction. ωB97M-V is the main method, and each molecule has the spin that is lowest in it. Open shells are unrestricted, and so is a singlet saddle, pair's complex or molecule with a partly filled d shell, where ωB97X-D3(BJ) finds that lower. Those states were tested for stability only in that functional, from which the others start. The d⁰ molecules of Cr, Ru and Os were tested too, unless a doubt says otherwise, but are taken as open shells only where all four functionals prefer that by 8 kJ/mol or more, since exact exchange favours it. Other singlet molecules are restricted and untested. r²SCAN has no exact exchange, and usually puts barriers too low. Spin–orbit coupling is left out, but for the levels of free O, OH and halogen atoms, which are from separate first-order PBE0 runs in our DFT code.", "CCSD(T)": "On restricted Hartree–Fock orbitals with a frozen core, in def2-TZVPP, plus MP2's change on going to def2-QZVPP. It isn't extrapolated to a complete basis. Transition metals' outer s and p shells, and the d shells of Ga to Br and In to I, are correlated in these valence bases with no counterpoise correction, which overbinds their saddles and complexes (by up to 26 kJ/mol, or 39%, in a few tests in MP2).", "thermal_terms": "Ideal gases at 1 bar, of rigid rotors with unscaled harmonic vibrations, each in one conformer. The entropy of modes under about 100 cm⁻¹ is damped by Grimme's formula. All the methods share these terms.", "rates": "Transition-state theory from the free reactants over each saddle, with Eckart's tunnelling. That is in series with their meeting, as hard spheres 5 Å across, and with the products' parting, by detailed balance with such a meeting (or for a single product, with its falling apart at kT/h). They're forward rates, in the limit of high pressure, with any complex in a steady state. An error of 10 kJ/mol changes one eightfold at 300 °C. The shared entropies' error can be tenfold too, and isn't in the spread."}, "known_errors": ["Against measurements on small molecules, ωB97M-V missed three of our five marks. Its reaction enthalpies are off by 7 kJ/mol on average (8%) in 27 cases with no transition metal, which passed, and by 20 (24%) in 14 with one, which missed. Its 16 rates of abstraction are off threefold on average, which passed. Its 12 other rates are off twentyfold, and their changes between like cases by 106%, which missed. The worst are its only two of transition metals: Ti(NMe2)4 with NH3 is ten million times too slow, for no known reason, and Fe(CO)4 with H2, which changes spin, 20,000 times too fast. Its 20 activation energies are off by 7 kJ/mol (42%), which missed. In that order CCSD(T), which lacks that Ti case, is off by 6%, 16%, elevenfold, eightfold and 21%. Four more cases have no calculated rate. Nearly all the rates are of silanes and germanes, and none is of Mo, W, Ru, Rh or Ir, nor of an exchange between centres, a silylation, an addition to an oxo or a transfer of O.", "In 47 random cases with a rate, most of them small, a separate search from other random starts gave one over ten times higher in 1 (2%), by 300,000 times, and over ten times lower in 2.", "DFT refines only the potential's lowest saddle for a stage, unless that fails. "], "molecules": {"TiF2I2": {"spin": "singlet", "reacting_bonds": ["Ti–I 2.51 Å, order 1.25"], "dipole_D": 0.73, "symmetry_number": 2}, "HF": {"spin": "singlet", "reacting_bonds": ["H–F 0.93 Å, order 0.97"], "dipole_D": 1.9, "symmetry_number": 1}, "TiF3I": {"spin": "singlet", "reacting_bonds": ["Ti–F 1.74 Å, order 1.01"], "dipole_D": 0.54, "symmetry_number": 3}, "HI": {"spin": "singlet", "reacting_bonds": ["H–I 1.61 Å, order 0.99"], "dipole_D": 0.51, "symmetry_number": 1}}, "reaction_enthalpy_at_298_K_kJ_mol": {"ωB97M-V": -46.0, "PW6B95-D3(BJ)": -33.1, "PBE0-D3(BJ)": -32.0, "r²SCAN-D4": -40.5, "CCSD(T)": -25.6, "range": "20.4 kJ/mol, 58% of their mean size", "signs": "agree"}, "of_which_zero_point_kJ_mol": -6.2, "reaction_entropy_at_298_K_J_mol_K": 2.7, "ωB97M-V_reaction_free_energy_at_1_bar_kJ_mol": {"100 °C": -47.3, "200 °C": -47.9, "300 °C": -48.6, "400 °C": -49.3}, "paths": [{"whole_spin": "singlet", "tries": 192, "path": "The lowest found. A lower one may exist.", "stages": [{"saddle_between": "the reactants' complex and the products' complex, by descents in DFT", "imaginary_mode_cm-1": "768i", "enthalpy_over_the_free_reactants_at_298_K_kJ_mol": {"ωB97M-V": 24.1, "PW6B95-D3(BJ)": 28.7, "PBE0-D3(BJ)": 23.1, "r²SCAN-D4": 9.9, "CCSD(T)": 34.1, "range": "24.2 kJ/mol, 101% of their mean size", "signs": "agree"}, "of_which_zero_point_kJ_mol": -7.0, "entropy_at_298_K_J_mol_K": -135.6, "parting": ["Ti–I 2.90 Å, order 0.59", "H–F 1.24 Å, order 0.34"], "forming": ["Ti–F 1.94 Å, order 0.54", "H–I 1.81 Å, order 0.58"], "charge_on_the_first_reactants_atoms_e": 0.05, "structure_Å": "Ti 0.00 0.00 0.00; F 0.38 0.68 1.55; F 1.04 -1.39 0.02; I -2.48 1.51 0.05; I 1.01 1.38 -1.84; F -1.47 -1.18 -0.47; H -2.28 -0.24 -0.36"}]}], "rates": {"°C": [100, 200, 300, 400], "log10_rate_constant_cm3_per_molecule_and_s": {"ωB97M-V": [-16.7, -15.9, -15.4, -14.9], "PW6B95-D3(BJ)": [-17.4, -16.4, -15.8, -15.3], "PBE0-D3(BJ)": [-16.6, -15.8, -15.3, -14.9], "r²SCAN-D4": [-14.7, -14.4, -14.1, -13.8], "CCSD(T)": [-18.1, -17.0, -16.3, -15.7], "range": [3.4, 2.6, 2.2, 1.9]}, "ωB97M-V_log10_chance_per_collision": [-7.4, -6.7, -6.2, -5.8], "ωB97M-V_limited_at_300_°C_by": "a saddle", "ωB97M-V_tunnelling_factor_at_the_highest_saddle": [1.5, 1.3, 1.2, 1.1]}, "run_times": ["search over shapes, conformers and spins, with the learned potential OrbMol-v2, 4 runs (2 to 5 atoms): 7 to 23 s each on 4 vCPUs (AMD EPYC, Intel Xeon).", "ωB97X-D3(BJ) relaxations and vibrations, and single points in four functionals, in PySCF, 2 runs (5 atoms): 147 to 261 s each on 8 vCPUs (AMD EPYC).", "ωB97X-D3(BJ) relaxations and vibrations, and single points in four functionals, in PySCF, 2 runs (2 atoms): 10 to 11 s each on 4 vCPUs (AMD EPYC).", "search for a reaction's path, with the learned potential OrbMol-v2, 2 runs (7 atoms): 141 to 244 s each on 16 vCPUs (AMD EPYC).", "ωB97X-D3(BJ) saddle search and vibrations, and single points in four functionals, in PySCF (7 atoms): 2,746 s on 8 vCPUs (Intel Xeon).", "CCSD(T) in a triple-zeta basis, and MP2 in that and a quadruple-zeta one, in PySCF (7 atoms): 1,007 s on 16 vCPUs (Intel Xeon).", "CCSD(T) in a triple-zeta basis, and MP2 in that and a quadruple-zeta one, in PySCF, 2 runs (5 atoms): 534 to 581 s each on 8 vCPUs (AMD EPYC).", "CCSD(T) in a triple-zeta basis, and MP2 in that and a quadruple-zeta one, in PySCF, 2 runs (2 atoms): 4 to 5 s each on 4 vCPUs (AMD EPYC)."]}